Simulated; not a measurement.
{"series": "Wet etching by NH₂O⁻, with 3 further water molecules: MH₂ with two M′H₃ groups, one of which leaves", "what_changes": "the elements M and M′", "about": "These values are gathered from the members' own records, and the series may have further members that aren't given here. A pair of members is compared in the methods that have both. The methods disagree on it if two put it in opposite orders, each by more than any stated margin, and it's otherwise too close to tell if one is within that margin. Signs are counted likewise. A percentage is null where the mean size is within the margin. Agreement between methods doesn't show that they're right.", "quantities": [{"quantity": "the free-energy barrier at 25 °C, in kJ/mol, as the largest rise from the separate reactants, their complex or an intermediate", "methods_and_checks": ["Each cluster is a free molecule, whose name gives the bond that breaks after a dash, or as atoms 1 and 2 of its SMILES, and one step's rate isn't a film's etch rate. The functionals' values are def2-TZVPD single points by PySCF 2.15.1, in SMD water unless another continuum is named, on B3LYP-D4's structures, which a learned potential proposed, and with B3LYP-D4's vibrations. Any CCSD(T) is Psi4 1.11's DLPNO, with MP2's correction to the basis limit and ωB97M-V's solvation. The separate reactants are the cluster alone, and the etchant with its waters, each at 1 mol/L but for water, which is pure. Every method's barrier is along the path whose top is the lowest found by ωB97M-V, though it may start from a minimum beside that path, and every method's highest free energy is on that same path, which needn't be the lowest by the other methods. These calculations missed their check against measurements. ωB97M-V's barriers are 13 kJ/mol (17%) off on average for molecules in water, and order 49 of 53 clearly different pairs rightly, but its differences are about as far off as the measured ones are large. Against films' etch rates it's 27 kJ/mol (30%) off for Si, Ge and their compounds, and 44 (54%) too low for metals' oxides. It orders only 24 of 35 clear pairs of films rightly, and wrongly makes nitride faster than silica in dilute HF, and Ge slower than Si in H₂O₂."], "members": [{"member": "SiH₂(SiH₃)–SiH₃", "note": "Associative.", "ωB97M-V": 70.7, "PBE0-D3(BJ)": 79.6, "r²SCAN-D4": 71.3, "LC-ωPBE-D3(BJ)": 89.4, "CCSD(T)": 82.2, "ωB97M-V in C-PCM": 65.6}, {"member": "SiH₂(GeH₃)–GeH₃", "note": "Associative.", "ωB97M-V": 41.3, "PBE0-D3(BJ)": 51.4, "r²SCAN-D4": 41.1, "LC-ωPBE-D3(BJ)": 56.3, "ωB97M-V in C-PCM": 43.6}, {"member": "GeH₂(SiH₃)–SiH₃", "note": "Direct.", "ωB97M-V": 134.2, "PBE0-D3(BJ)": 140.5, "r²SCAN-D4": 129.7, "LC-ωPBE-D3(BJ)": 149.3, "ωB97M-V in C-PCM": 127.7}, {"member": "GeH₂(GeH₃)–GeH₃", "note": "Direct.", "ωB97M-V": 124.7, "PBE0-D3(BJ)": 128.2, "r²SCAN-D4": 117.4, "LC-ωPBE-D3(BJ)": 136.0, "ωB97M-V in C-PCM": 124.0}], "agreement": {"margin": 4.0, "all methods": {"on_each_member's_sign": {"agree": 4, "disagree": 0}, "on_each_pair's_order": {"agree": 5, "disagree": 0, "too_close_to_tell": 1}}, "PBE0-D3(BJ) against ωB97M-V": {"on_each_member's_sign": {"agree": 4, "disagree": 0}, "on_each_pair's_order": {"agree": 6, "disagree": 0}, "mean_difference": 7.2, "mean_absolute_difference_as_percent_of_the_mean_size": 7.8, "mean_absolute_difference_in_changes_between_members_as_percent_of_their_mean_size": 6.7}, "r²SCAN-D4 against ωB97M-V": {"on_each_member's_sign": {"agree": 4, "disagree": 0}, "on_each_pair's_order": {"agree": 6, "disagree": 0}, "mean_difference": -2.85, "mean_absolute_difference_as_percent_of_the_mean_size": 3.4, "mean_absolute_difference_in_changes_between_members_as_percent_of_their_mean_size": 8.4}, "LC-ωPBE-D3(BJ) against ωB97M-V": {"on_each_member's_sign": {"agree": 4, "disagree": 0}, "on_each_pair's_order": {"agree": 6, "disagree": 0}, "mean_difference": 15.0, "mean_absolute_difference_as_percent_of_the_mean_size": 16.2, "mean_absolute_difference_in_changes_between_members_as_percent_of_their_mean_size": 6.7}, "ωB97M-V in C-PCM against ωB97M-V": {"on_each_member's_sign": {"agree": 4, "disagree": 0}, "on_each_pair's_order": {"agree": 5, "disagree": 0, "too_close_to_tell": 1}, "mean_difference": -2.5, "mean_absolute_difference_as_percent_of_the_mean_size": 3.9, "mean_absolute_difference_in_changes_between_members_as_percent_of_their_mean_size": 9.3}}}, {"quantity": "the path's highest free energy above the separate reactants at 25 °C, in kJ/mol", "methods_and_checks": ["Each cluster is a free molecule, whose name gives the bond that breaks after a dash, or as atoms 1 and 2 of its SMILES, and one step's rate isn't a film's etch rate. The functionals' values are def2-TZVPD single points by PySCF 2.15.1, in SMD water unless another continuum is named, on B3LYP-D4's structures, which a learned potential proposed, and with B3LYP-D4's vibrations. Any CCSD(T) is Psi4 1.11's DLPNO, with MP2's correction to the basis limit and ωB97M-V's solvation. The separate reactants are the cluster alone, and the etchant with its waters, each at 1 mol/L but for water, which is pure. Every method's barrier is along the path whose top is the lowest found by ωB97M-V, though it may start from a minimum beside that path, and every method's highest free energy is on that same path, which needn't be the lowest by the other methods. These calculations missed their check against measurements. ωB97M-V's barriers are 13 kJ/mol (17%) off on average for molecules in water, and order 49 of 53 clearly different pairs rightly, but its differences are about as far off as the measured ones are large. Against films' etch rates it's 27 kJ/mol (30%) off for Si, Ge and their compounds, and 44 (54%) too low for metals' oxides. It orders only 24 of 35 clear pairs of films rightly, and wrongly makes nitride faster than silica in dilute HF, and Ge slower than Si in H₂O₂."], "members": [{"member": "SiH₂(SiH₃)–SiH₃", "ωB97M-V": 70.7, "PBE0-D3(BJ)": 79.6, "r²SCAN-D4": 71.3, "LC-ωPBE-D3(BJ)": 89.4, "CCSD(T)": 82.2, "ωB97M-V in C-PCM": 65.6}, {"member": "SiH₂(GeH₃)–GeH₃", "ωB97M-V": 41.3, "PBE0-D3(BJ)": 51.4, "r²SCAN-D4": 41.1, "LC-ωPBE-D3(BJ)": 56.3, "ωB97M-V in C-PCM": 43.6}, {"member": "GeH₂(SiH₃)–SiH₃", "ωB97M-V": 134.2, "PBE0-D3(BJ)": 140.5, "r²SCAN-D4": 129.7, "LC-ωPBE-D3(BJ)": 149.3, "ωB97M-V in C-PCM": 127.7}, {"member": "GeH₂(GeH₃)–GeH₃", "ωB97M-V": 124.7, "PBE0-D3(BJ)": 128.2, "r²SCAN-D4": 117.4, "LC-ωPBE-D3(BJ)": 136.0, "ωB97M-V in C-PCM": 124.0}], "agreement": {"margin": 4.0, "all methods": {"on_each_member's_sign": {"agree": 4, "disagree": 0}, "on_each_pair's_order": {"agree": 5, "disagree": 0, "too_close_to_tell": 1}}, "PBE0-D3(BJ) against ωB97M-V": {"on_each_member's_sign": {"agree": 4, "disagree": 0}, "on_each_pair's_order": {"agree": 6, "disagree": 0}, "mean_difference": 7.2, "mean_absolute_difference_as_percent_of_the_mean_size": 7.8, "mean_absolute_difference_in_changes_between_members_as_percent_of_their_mean_size": 6.7}, "r²SCAN-D4 against ωB97M-V": {"on_each_member's_sign": {"agree": 4, "disagree": 0}, "on_each_pair's_order": {"agree": 6, "disagree": 0}, "mean_difference": -2.85, "mean_absolute_difference_as_percent_of_the_mean_size": 3.4, "mean_absolute_difference_in_changes_between_members_as_percent_of_their_mean_size": 8.4}, "LC-ωPBE-D3(BJ) against ωB97M-V": {"on_each_member's_sign": {"agree": 4, "disagree": 0}, "on_each_pair's_order": {"agree": 6, "disagree": 0}, "mean_difference": 15.0, "mean_absolute_difference_as_percent_of_the_mean_size": 16.2, "mean_absolute_difference_in_changes_between_members_as_percent_of_their_mean_size": 6.7}, "ωB97M-V in C-PCM against ωB97M-V": {"on_each_member's_sign": {"agree": 4, "disagree": 0}, "on_each_pair's_order": {"agree": 5, "disagree": 0, "too_close_to_tell": 1}, "mean_difference": -2.5, "mean_absolute_difference_as_percent_of_the_mean_size": 3.9, "mean_absolute_difference_in_changes_between_members_as_percent_of_their_mean_size": 9.3}}}]}